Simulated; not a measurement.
{"property": "local vibrational modes of a defect", "host": "wurtzite GaN", "formula": "GaN", "defect": "Ca on a site of Ga paired with an interstitial H", "symbol": "Ca_Ga–H_i", "charge": "0", "space_group_of_the_host": "P6_3mc", "series": ["Local modes of an interstitial H paired with another defect, in wurtzite GaN", "Local modes of Ca_Ga–H_i in wurtzite GaN, by charge", "Local modes of Ca_Ga–H_i(0) across hosts"], "method": "Every value is calculated by DFT, and not measured, in the plane-wave PAW program VASP 6.6.1, and is in the meta-GGA r²SCAN unless it's under another method's name. The cell has 72 sites, on the lattice of r²SCAN in our DFT code, with one mean-value k-point, a cutoff of 500 eV and the PAW files Ca_sv_GW, Ga_d_GW, H_GW and N_GW_new. Each run began with a rough one in PBEsol. The form and spin that it starts from were the lowest at this charge in HSE06, in a search of many sites, shapes and spins in our DFT code, on an earlier build, in which this charge is stable for some Fermi levels. That leaves out states whose carrier spreads into the host's bands. Such a search misses a lower form in about 4% of cases. r²SCAN relaxed that start, and moved the light atom (H#1) by ±0.02 Å along three axes. The other force constants began as the perfect supercell's in r²SCAN, with guessed springs for new bonds. Those that a local mode needs were then calculated, by further moves along it, until at least 95% of it lay along calculated moves. That analysis is by our own code. To compare methods, the screened hybrid HSE06 and the GGAs PBEsol and RPBE were each set to relax the defect in that cell, and to move it there along the highest of those modes, up to three (only the highest of a degenerate set), allowing for a small change in their shape. All keep that one lattice. Each method's own would change its values. A stretch's anharmonic levels solve Schrödinger's equation on r²SCAN's curve along that mode alone. That leaves out its coupling to bends, rotation and the neighbours' own motion, which matters most for H between two atoms or in a strong hydrogen bond. There is no dispersion term, spin–orbit coupling, temperature or zero-point expansion of the lattice.", "lab_check": "For modes of H, r²SCAN passed a check against 43 measured lines, mostly stretches, in Si, Ge, III–V and II–VI compounds and oxides. Taking the anharmonic fundamental where one is given, it was 3.3% off on average and 12% at worst, and its changes between defects in one host were 15% off, with the right sign in all 61 that were over 3%. Ten of those stretches have only a harmonic value, which was 5% too high on average. With the same anharmonic shifts, HSE06 was about 4% off (mostly too high), PBEsol 6% (mostly too low) and RPBE 3%. Over both H and heavier atoms, 45 isotope shifts were 4.6% off. Most of the measured lines were read in abstracts, reviews and tables, and no mode in a gap of the host's bands was among them.", "known_error": "In 95 defects in oxides, nitrides and other crystals with wide gaps, a cell of about twice this size changed local modes by 0.5% on average and 2.6% at most, but for one that relaxed otherwise. A 2×2×2 k-mesh changed those of about 120 defects by 0.2% on average and 3% at most. Harder PAW files at 950 eV changed 115 defects' modes by 0.5% on average and 7% at most. Moving every atom changed three defects' by at most 0.2%. A mode near a band's edge can count as local in one cell and not in another, and one can be missed if it's weakly localised, above all in a gap, or if it lies mostly on a displaced neighbour. Under 1,000 cm⁻¹ HSE06's values, which come from its forces, are now and then rough. ", "definitions": "A local mode here lies outside the perfect crystal's phonon bands (over 1% above their top, or in a gap and 2.5% clear of them), and has at least 30% of its kinetic energy on the light atoms and their neighbours. The defect's other atoms may have modes of their own, which are given apart, and only where they were calculated and lie over 2% above the bands. The point group is that of the atoms within about 3 Å of the defect, to 0.05 Å. Modes that it makes degenerate are given as one, at their mean, since the cell's shape and its k-points can split them, and can lower the point group too. Wavenumbers are harmonic unless they're called anharmonic, and are for each element's commonest isotope. Whether a mode shows in infrared absorption or Raman scattering isn't calculated. A light atom's force constants and own wavenumbers are with every other atom held, along its three principal axes, and aren't lines of a spectrum. Its quartiles are those of the wavenumbers among which its kinetic energy along that axis is shared once all atoms move. Inside the host's bands these are rough, since they rest mostly on the perfect crystal's force constants, and are no sharp lines. A small v is a vacancy.", "structure_in_r²SCAN": {"shape": "One Ca lies on a 4-fold site of Ga, with 4 N at 2.21 to 2.27 Å. One H lies between the sites, with 1 N at 1.02 Å. Those two atoms are 3.28 Å apart.", "point_group": "Cs", "atoms_Å": {"H#1": "0.000 0.000 0.000", "N#2": "-0.832 0.482 0.332", "Ca#3": "-2.703 1.556 1.030", "N#4": "0.369 -2.083 0.503"}, "largest_force_left_eV/Å": 0.005}, "electrons_in_r²SCAN": {"net_spin_μB": 0, "least_gap_within_one_spin_at_the_k_point_eV": 3.53, "energies_of_other_net_spins_above_it_unrelaxed_eV": {"2 μB": 3.52}}, "top_of_the_host's_phonon_bands_in_r²SCAN": "742 cm⁻¹, from the force constants of a perfect cell of 156 sites. Those lack the long-range field of the longest longitudinal optical waves, which may lie higher, or in a gap. Without that field a gap among the optical bands can also close, and a mode in it then isn't listed.", "local_modes": [{"r²SCAN_wavenumber_cm⁻¹": 3417, "degeneracy": 1, "lies": "360% above the host's phonon bands", "motion": "It mainly stretches N#2–H#1.", "shares_of_its_kinetic_energy": {"H#1": 0.94, "N#2": 0.06}, "moves_for_a_longest_of_1": {"H#1": "0.82 -0.47 -0.33", "N#2": "-0.06 0.03 0.02"}, "changes_of_bonds_with_those_moves": {"H#1–N#2": 1.07}, "direction_of_H#1's_move": "71° from the c axis", "isotopes_in_r²SCAN": [{"change": "D in place of H at H#1", "wavenumber_cm⁻¹": 2494, "shift_cm⁻¹": -923.3, "ratio_of_H's_to_D's": 1.37}, {"change": "¹⁵N in place of ¹⁴N at N#2", "wavenumber_cm⁻¹": 3410, "shift_cm⁻¹": -7.2}], "anharmonic_in_r²SCAN": {"fundamental_cm⁻¹": 3265, "change_from_the_harmonic_%": -4.5, "first_overtone_cm⁻¹": 6373, "fundamental_with_D_cm⁻¹": 2413, "ratio_of_H's_to_D's": 1.353, "change_in_N#2–H#1_in_Å_and_energy_in_eV": ["-0.261 2.618", "-0.130 0.463", "0.000 0.000", "0.130 0.261", "0.261 0.808", "0.391 1.425"]}, "by_method_cm⁻¹": {"r²SCAN": 3417, "HSE06": 3447, "PBEsol": 3253, "RPBE": 3337}, "methods'_range_as_%_of_their_mean": 5.8}, {"r²SCAN_wavenumber_cm⁻¹": 1078, "degeneracy": 1, "lies": "45% above the host's phonon bands", "motion": "H#1 moves across its bond to N#2: a bend, or wag.", "shares_of_its_kinetic_energy": {"H#1": 0.97}, "moves_for_a_longest_of_1": {"H#1": "0.31 -0.12 0.94"}, "direction_of_H#1's_move": "20° from the c axis", "isotopes_in_r²SCAN": [{"change": "D in place of H at H#1", "wavenumber_cm⁻¹": 782, "shift_cm⁻¹": -296.2, "ratio_of_H's_to_D's": 1.379}], "by_method_cm⁻¹": {"r²SCAN": 1078, "HSE06": 1084, "PBEsol": 1042, "RPBE": 1056}, "methods'_range_as_%_of_their_mean": 4.0}, {"r²SCAN_wavenumber_cm⁻¹": 1034, "degeneracy": 1, "lies": "39% above the host's phonon bands", "motion": "H#1 moves across its bond to N#2: a bend, or wag.", "shares_of_its_kinetic_energy": {"H#1": 0.96}, "moves_for_a_longest_of_1": {"H#1": "-0.49 -0.87 0.05"}, "direction_of_H#1's_move": "87° from the c axis", "isotopes_in_r²SCAN": [{"change": "D in place of H at H#1", "no_value": "It then mixes with other modes, or no longer counts as local."}], "by_method_cm⁻¹": {"r²SCAN": 1034, "HSE06": 1038, "PBEsol": 994, "RPBE": 1016}, "methods'_range_as_%_of_their_mean": 4.3}, {"r²SCAN_wavenumber_cm⁻¹": 510, "degeneracy": 1, "lies": "in the gap between the host's phonon bands, from 342 to 538 cm⁻¹", "motion": "It's mostly a motion of other atoms, with under a tenth of its kinetic energy on H#1.", "shares_of_its_kinetic_energy": {"N#2": 0.66, "Ca#3": 0.11, "H#1": 0.04, "N#4": 0.02}, "moves_for_a_longest_of_1": {"H#1": "-0.77 0.44 0.36", "N#2": "-0.74 0.45 0.50", "Ca#3": "0.20 -0.12 -0.09", "N#4": "-0.04 0.18 -0.03"}, "isotopes_in_r²SCAN": [{"change": "D in place of H at H#1", "wavenumber_cm⁻¹": 499, "shift_cm⁻¹": -11.1, "ratio_of_H's_to_D's": 1.022}, {"change": "¹⁵N in place of ¹⁴N at N#2", "wavenumber_cm⁻¹": 499, "shift_cm⁻¹": -11.6}]}], "light_atoms_in_r²SCAN": [{"atom": "H#1", "neighbours_Å": {"N#2": 1.018}, "nearest_N_O_or_F_that_it_faces": "N#4, at 2.17 Å from it and 2.84 Å from N#2, with an angle of 121° at the H", "principal_axes": [{"axis": "-0.82 0.47 0.33", "force_constant_eV/Å²": 40.6, "own_wavenumber_cm⁻¹": 3310, "quartiles_cm⁻¹": [3420, 3420, 3420]}, {"axis": "0.31 -0.12 0.94", "force_constant_eV/Å²": 4.2, "own_wavenumber_cm⁻¹": 1065, "quartiles_cm⁻¹": [1080, 1080, 1080]}, {"axis": "0.49 0.87 -0.05", "force_constant_eV/Å²": 3.84, "own_wavenumber_cm⁻¹": 1018, "quartiles_cm⁻¹": [1030, 1030, 1030]}], "harmonic_zero_point_energy_saved_by_D_meV": 96}], "bonds_by_method_Å": {"H#1–N#2": {"r²SCAN": 1.018, "HSE06": 1.017, "PBEsol": 1.035, "RPBE": 1.025}, "H#1···N#4": {"r²SCAN": 2.175, "HSE06": 2.171, "PBEsol": 2.157, "RPBE": 2.169}}, "host_crystal": {"primitive_cell_Å": ["3.1839 0.0000 0.0000", "-1.5920 2.7574 0.0000", "0.0000 0.0000 5.1846"], "supercell_matrices": {"72 sites": [[-2, 1, 1], [2, -1, 1], [3, 3, 1]]}}, "run_times": ["r²SCAN relaxation, force constants and local modes, in VASP, in the small cell (73 atoms): 3,473 s on 16 vCPUs (AMD EPYC).", "HSE06 relaxation and displacements, in VASP, in the small cell (73 atoms): 2,140 s on 32 vCPUs (Intel Xeon).", "PBEsol relaxation and displacements, in VASP, in the small cell (73 atoms): 585 s on 16 vCPUs (AMD EPYC).", "RPBE relaxation and displacements, in VASP, in the small cell (73 atoms): 406 s on 16 vCPUs (AMD EPYC).", "r²SCAN single point at another spin, in VASP, in the small cell (73 atoms): 243 s on 16 vCPUs (AMD EPYC)."]}